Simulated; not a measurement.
{"formula": "CsCmO3", "space_group": "Pm-3m", "property": "band gap", "method": {"name": "HSE06, without phonons or spin–orbit coupling", "program": "dft"}, "notes": ["HSE06 exaggerates a metal's splitting of the spins, and can make a half-metal of one that really has no such gap, or no moments.", "The calculation keeps the crystal's symmetry, so it could miss a gap that needs orbitals or charges to order, or atoms to pair.", "The remaining notes are on the crystal's structure and ground state.", "Nearly all the compounds of Cm from which the hull is built are copies of like elements' compounds, so a missing competing phase is likelier than usual.", "A partly filled 5f shell has several states in r²SCAN, and a calculation can end in one that is up to 0.1 eV per atom above the lowest, with another gap and another ranking of the magnetic orders.", "The ground state's moments on curium are the spins alone, without the orbital moments that spin–orbit coupling brings. The real moments on curium, and their order, may be quite different, or they may vanish.", "r²SCAN can give a metal moments that are too large, or that the real one lacks, and can choose the wrong order."], "caution": "Some of these results are doubtful; see the notes after them.", "structure": {"cell": {"a": 4.388}, "sites": [["Cs", "1a", 0, 0, 0], ["Cm", "1b", 0.5, 0.5, 0.5], ["O", "3c", 0, 0.5, 0.5]], "relaxed_in": "r²SCAN", "starting_structure": "a guess, made by putting other elements into a known structure and scaling its cell"}, "values": {"band_gap_eV": 0.0, "gap_of_one_spin_eV": 5.67}, "ground_state": {"method": "r²SCAN", "program": "dft", "energy_above_hull_meV_per_atom": 101, "band_gap_eV": 0.0, "band_gap_with_spin_orbit_eV": 0.0, "magnetic_order": "ferromagnetic"}, "notes_on_the_results": {"notes": ["It is a half-metal in HSE06: the minority spin has a gap of 5.67 eV, with the Fermi level about 0.9 eV above the gap's lower edge.", "In r²SCAN it is a half-metal too.", "The remaining notes are on the crystal's structure and ground state.", "Another structure of this formula, one built by analogy with a form of CsPuO₃, in space group P4/mbm, lies 5 meV per atom below the crystal.", "r²SCAN puts the filled 5f levels of curium too high and the empty ones too low, which can close a gap, and then makes its magnetic order unreliable. Such salts are usually insulators, so the real crystal may well have a gap."], "on_the_method": {"known_error": "In our tests HSE06 and r²SCAN disagreed on which magnets are half-metals, as on Co₂MnSi and Co₂FeSi, and we have no test of one spin's gap against measurement."}}, "run_times": {"this_property": ["HSE06 single point with band energies, 3 runs (5 atoms, 256 k-points, bands at 3 k-points, spin-polarised): 61 s to 5.3 min each on 16 vCPUs, summing to 7.7 min.", "PBEsol+U single point, 3 runs (5 atoms, 32 k-points, spin-polarised): 4 to 5 s each on 4 vCPUs (Intel Xeon), summing to 14 s.", "PBEsol+U search for the lowest filling of the orbitals (5 atoms, 32 k-points, spin-polarised, light settings): 28 s on 4 vCPUs (Intel Xeon).", "HSE06 single point (5 atoms, 256 k-points, spin-polarised): 33 s on 16 vCPUs (Intel Xeon).", "Together these used 2.2 vCPU-hours."]}}